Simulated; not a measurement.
{"material": "amorphous Sb₁₈Si₁₇Se₃₃.₁S₃₁.₉", "family": "chalcogenide glasses", "design": {"Ge": 0, "As": 0, "Sb": 18, "Si": 17, "Ga": 0, "chalcogens": {"Se": 51, "S": 49}}, "nominal_atomic_percent": {"Sb": 18, "Si": 17, "Se": 33.15, "S": 31.85}, "method": "One small cell of this glass. Two learned potentials were used, both NEPs fitted to r²SCAN-D3. The second is the first, fitted further with 1,739 structures of Sb with S, Se or Te. The second quenched this cell from the melt, at the density of its own larger glasses. The first's quench, which is also among the runs, only gave the glass's own record its density. r²SCAN-D3 in the DFT code relaxed the atoms without spin, with the volume held, and HSE06 was run on the result. A gap lies between a cell's highest filled and lowest empty levels at Γ. The gap without tail states leaves about four orbitals per hundred atoms out of each band. The formation energy is from the elements' crystals, with no correction. The quench is many orders of magnitude faster than any real melt's, and the glass has no hydrogen or pores, so a deposited film may be denser or lighter. This composition may crystallise or unmix when it is really melted. The potentials' structures are approximate, which can leave the gaps a little too narrow, and the second's haven't been compared with measurements. No glass with Sb and without Ge was compared with measurements.", "check_against_measurements": "None of these values has been checked against measurements.", "atoms_in_the_cell": {"S": 25, "Sb": 14, "Se": 26, "Si": 13}, "shows_crystalline_order": false, "formation_energy_ev_per_atom": -0.368, "r2scan_gap_ev": null, "r2scan_gap_without_tail_states_ev": 2.185, "hse06_gap_ev": null, "hse06_gap_without_tail_states_ev": 2.72, "relaxation": {"converged": true, "largest_force_left_ev_per_angstrom": 0.012}, "structure_from_the_learned_potential": {"cubic_cell_side_angstrom": 13.427, "positions_angstrom": {"S": [[12.634, 0.868, 2.544], [6.089, 7.091, 0.082], [3.831, 8.866, 9.784], [9.984, 4.542, 5.379], [0.5, 2.904, 8.111], [4.069, 2.467, 9.016], [3.897, 7.225, 2.688], [10.801, 6.893, 10.53], [12.022, 5.655, 7.517], [7.565, 13.199, 2.571], [9.028, 13.045, 8.544], [5.002, 5.015, 11.031], [3.633, 11.528, 7.906], [4.686, 1.592, 12.342], [10.552, 0.715, 11.612], [12.128, 0.058, 8.538], [8.636, 4.694, 8.686], [1.67, 5.733, 6.209], [5.245, 2.124, 5.276], [13.283, 12.528, 12.998], [5.464, 0.092, 5.448], [6.704, 5.405, 5.806], [8.931, 10.518, 4.41], [11.808, 10.351, 2.373], [10.844, 10.927, 10.711]], "Sb": [[3.355, 2.463, 3.678], [6.543, 12.595, 9.451], [12.459, 7.631, 8.878], [8.185, 5.1, 1.7], [5.219, 6.225, 7.585], [1.878, 1.82, 9.916], [4.307, 5.57, 0.894], [1.012, 10.458, 12.469], [12.806, 2.846, 1.137], [13.025, 2.168, 4.609], [10.422, 1.633, 7.725], [7.078, 1.088, 12.742], [8.526, 2.685, 4.554], [10.876, 12.071, 12.89]], "Se": [[12.534, 7.496, 0.173], [3.507, 4.589, 6.486], [1.128, 6.303, 9.729], [5.43, 10.684, 3.338], [1.415, 6.91, 0.064], [9.992, 0.683, 5.363], [9.522, 2.914, 2.165], [7.379, 2.248, 10.408], [1.616, 3.679, 11.702], [8.375, 9.803, 1.142], [7.097, 12.068, 11.912], [10.468, 7.386, 3.25], [9.204, 7.708, 7.206], [0.531, 10.624, 9.58], [1.783, 2.329, 0.216], [3.031, 11.9, 11.581], [1.826, 0.965, 5.1], [8.532, 4.687, 12.563], [5.938, 3.832, 1.989], [0.667, 7.834, 3.612], [7.396, 7.631, 10.437], [4.058, 0.501, 2.089], [0.219, 4.252, 3.152], [4.663, 8.381, 6.246], [2.38, 10.29, 1.405], [6.986, 10.234, 8.369]], "Si": [[10.666, 12.857, 9.956], [4.803, 9.723, 8.077], [9.098, 6.709, 9.267], [2.138, 8.098, 1.875], [2.76, 10.713, 9.673], [9.888, 9.54, 2.814], [5.584, 12.96, 3.389], [12.337, 8.286, 2.298], [7.604, 11.078, 2.843], [6.789, 5.946, 11.852], [5.225, 2.9, 10.751], [0.573, 5.031, 7.908], [8.622, 5.525, 6.691]]}}, "structure_relaxed_by_dft": {"cubic_cell_side_angstrom": 13.427, "positions_angstrom": {"S": [[13.304, 13.395, 2.767], [5.738, 7.087, 0.029], [4.137, 9.107, 10.312], [9.941, 5.578, 5.016], [0.258, 2.869, 8.383], [3.609, 2.671, 9.02], [3.829, 7.179, 2.863], [10.95, 6.028, 10.412], [12.613, 5.744, 7.05], [7.815, 12.733, 2.453], [8.847, 12.986, 8.353], [4.984, 5.26, 10.624], [3.369, 11.804, 8.659], [4.606, 2.128, 12.361], [10.001, 0.894, 11.441], [11.911, 0.032, 8.612], [8.3, 5.118, 8.151], [2.16, 5.217, 6.168], [5.862, 1.574, 5.371], [13.034, 13.208, 12.785], [5.908, 12.938, 5.453], [6.925, 7.033, 5.508], [9.189, 9.56, 3.668], [11.852, 9.861, 1.445], [10.546, 11.022, 10.925]], "Sb": [[3.682, 1.988, 4.187], [6.261, 12.876, 8.953], [12.619, 7.271, 8.971], [7.631, 5.204, 1.708], [5.375, 6.938, 7.45], [1.589, 1.86, 10.228], [3.876, 5.64, 0.941], [0.94, 10.987, 13.147], [12.857, 2.11, 1.694], [0.01, 0.964, 5.032], [10.22, 1.741, 7.958], [6.951, 1.235, 12.339], [8.483, 3.541, 4.862], [10.759, 12.474, 12.975]], "Se": [[13.419, 7.176, 12.789], [4.297, 4.795, 6.393], [1.44, 6.112, 9.714], [5.615, 10.252, 3.198], [2.114, 8.111, 13.259], [10.1, 1.532, 5.423], [9.023, 3.078, 2.416], [7.109, 2.389, 9.999], [1.247, 3.722, 12.044], [8.262, 9.759, 0.42], [6.57, 12.236, 11.403], [10.453, 6.805, 1.405], [9.722, 8.143, 7.684], [0.634, 10.372, 10.499], [1.761, 2.508, 0.58], [3.222, 11.963, 12.42], [2.44, 0.418, 5.76], [8.063, 4.451, 12.65], [5.464, 3.938, 2.13], [0.358, 7.111, 3.03], [7.666, 7.689, 10.703], [4.3, 0.299, 2.269], [0.191, 3.286, 3.92], [3.65, 8.699, 6.673], [2.1, 10.485, 2.629], [6.653, 10.441, 8.041]], "Si": [[10.338, 12.844, 9.925], [4.472, 9.967, 8.379], [9.22, 6.651, 9.376], [2.147, 8.356, 2.236], [2.821, 10.795, 10.515], [9.918, 8.988, 1.753], [5.862, 12.51, 3.347], [12.488, 7.791, 1.343], [7.724, 10.593, 2.486], [6.6, 5.999, 11.84], [4.999, 3.113, 10.549], [0.926, 4.851, 7.903], [8.706, 6.451, 6.484]]}}, "notes_on_the_results": {"why_null": "Values of r2scan_gap_ev and hse06_gap_ev that aren't known to be sound are left out."}, "run_times": ["the first learned potential's quench at 0.5 K/ps in LAMMPS, 4 melts to a run, 4 runs (399 to 401 atoms): 5,213 to 8,004 s each on 4 vCPUs (AMD EPYC).", "the second learned potential's quench at 0.5 K/ps in LAMMPS, 16 melts to a run: 7,479 s on 16 vCPUs (AMD EPYC).", "the second learned potential's quench of small cells in LAMMPS, 6 cells to a run: 116 s on 8 vCPUs (AMD EPYC).", "r²SCAN-D3 relaxation of the atoms in the DFT code, 6 cells to a run: 1,252 s on 16 vCPUs (Intel Xeon).", "HSE06 single point, 6 cells to a run: 155 s on 16 vCPUs (Intel Xeon).", "r²SCAN-D3 single point, 6 cells to a run: 57 s on 16 vCPUs (Intel Xeon)."]}